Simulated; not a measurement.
{"formula": "La2AgSn3", "space_group": "Fmmm", "property": "Bader charges", "method": {"name": "r²SCAN, with Bader's analysis of the density", "program": "our DFT code", "known_error": "In our tests on over 100 crystals, our DFT code's and VASP's mean charges of an element differed by 0.01 e in the median, and by about 0.3 e at most, in perchlorates, where our DFT code's match a calculation with all the electrons."}, "notes": ["Sites are numbered by element in the order of the structure's list, and are given only where an element's atoms differ by 0.05 e or more.", "A Bader charge is not an oxidation state: in a salt it's usually smaller, and in an alloy it also counts how the atoms share the space.", "Our own script averages the atoms' charges, and gives any maximum of the density on a bond between two like atoms of a non-metal or metalloid to those atoms.", "Electrons between the atoms, as in an electride, count as an atom's unless the density has a maximum there.", "The values leave out spin–orbit coupling."], "values": {"mean_charges_e": {"La": 1.44, "Ag": -0.66, "Sn": -0.74}, "charges_of_unlike_sites_e": {"Sn1": -0.8, "Sn2": -0.71}, "mean_basin_volumes_Å3": {"La": 25.5, "Ag": 25.3, "Sn": 31.6}}, "structure": {"cell": {"a": 9.489, "b": 8.828, "c": 16.34}, "sites": [["La", "8f", 0.25, 0.25, 0.25], ["La", "8h", 0, 0.2421, 0], ["Ag", "8i", 0, 0, 0.3326], ["Sn", "8i", 0, 0, 0.1698], ["Sn", "16n", 0.2604, 0, 0.0855]], "relaxed_in": "r²SCAN", "starting_structure": "a guess, made by putting other elements into a known structure and scaling its cell"}, "ground_state": {"method": "r²SCAN", "program": "our DFT code", "energy_above_hull_meV_per_atom": 57, "magnetic_order": "none"}, "run_times": {"this_property": ["Our DFT code, r²SCAN single point with Bader charges (12 atoms, 256 k-points): 17 s on 16 vCPUs (AMD EPYC)."]}}